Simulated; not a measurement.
{"formula": "Zr2V2Rh", "space_group": "I4/mmm", "property": "plasma frequency and Fermi velocity", "method": {"name": "r²SCAN", "program": "The DFT code and BoltzTraP2 26.3.1", "known_error": "In our tests on 28 metals, its plasma frequencies missed the measured ones by 13% in the median and were mostly too high, most of all in the magnets Fe and FeSn, at 1.7 and 2.6 times the measured."}, "notes": ["BoltzTraP2 interpolated the bands from 1388 irreducible k-points. The sums over the Fermi surface are at 300 K, without spin–orbit coupling, averaged over magnetic domains. The plasma frequency is Drude's, unscreened. All electrons are taken to have one mean free path λ, which isn't calculated. Correlations that make electrons heavier are left out.", "These are the figures of the magnetic order that is given, and can change much with that order.", "The remaining notes are on the crystal's structure and ground state.", "r²SCAN can give a metal moments that are too large, or that the real one lacks, and can choose the wrong order."], "caution": "The crystal's structure or ground state is in some doubt; see the notes after the results.", "structure": {"cell": {"a": 3.267, "c": 16.192}, "sites": [["Zr", "4e", 0, 0, 0.3987], ["V", "4e", 0, 0, 0.2081], ["Rh", "2a", 0, 0, 0]], "relaxed_in": "r²SCAN", "starting_structure": "a guess, made by putting other elements into a known structure and scaling its cell"}, "values": {"plasma_frequency_eV": 2.87, "rms_fermi_velocity_1e5_m_per_s": 2.74, "resistivity_times_mean_free_path_1e-16_ohm_m2": 18.0, "lowest_plasma_frequency_eV": 2.17, "highest_plasma_frequency_eV": 3.17, "resistivity_times_mean_free_path_along_best_axis_1e-16_ohm_m2": 15.3, "resistivity_times_mean_free_path_along_worst_axis_1e-16_ohm_m2": 27.8}, "ground_state": {"method": "r²SCAN", "program": "dft", "energy_above_hull_meV_per_atom": 53, "magnetic_order": "antiferromagnetic"}, "notes_on_the_results": {"notes": ["The plasma frequency is 3.17 eV in the ab plane and 2.17 along c, with a root mean square of 2.87. On their own k-mesh, these sums have 0.73 states per eV and atom at the Fermi level.", "The resistivity times λ is 15.3 × 10⁻¹⁶ Ω m² in the ab plane and 27.8 along c, with a harmonic mean of 18.0.", "The remaining notes are on the crystal's structure and ground state.", "In its magnetic order, a distortion strains the crystal by up to 1.3%, which is averaged out in the structure that is given."]}, "run_times": {"this_property": ["r²SCAN single point with band energies, 9 runs (10 atoms, 512 k-points, spin-polarised): from 65 s (bands at 84 k-points) to 1.8 min (bands at 528 k-points) on 16 vCPUs (AMD EPYC), summing to 15 min.", "BoltzTraP2, band interpolation and Boltzmann transport, 4 runs (10 atoms): from 4 s (14 bands, 84 irreducible k-points) to 19 s (16 bands, 1,388 irreducible k-points) on 4 vCPUs (AMD EPYC), summing to 34 s.", "Together these used 4.0 vCPU-hours."]}}